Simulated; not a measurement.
{"formula": "PdSc7Br12", "space_group": "R-3", "property": "magnetic ground state among collinear orders", "method": {"name": "r²SCAN+rVV10", "program": "dft", "known_error": "On insulators without a U in our tests, it told rightly whether a magnet has a net moment or is an antiferromagnet in 124 of 135, missed measured ordered moments by 0.4 μB on average, and gave an order to 9 of 22 that really have none. Its competing phases and elements may have used any of our builds. Put on one zero, their energies agreed within 0.13 meV per atom in nine of ten, but about one magnetic run in fifty ended in another state."}, "notes": ["The moments are spins alone, and a site's is that within a sphere whose radius is about 0.4 of its atom's shortest bond.", "A label such as Sc1 counts that element's sites, in the structure's order.", "Without a U, the gap in r²SCAN+rVV10 of a compound with moments on an open d shell can be several times too narrow."], "caution": "Some of these results are doubtful; see the notes after them.", "values": {"magnetic_order": "ferromagnetic", "kind_of_order_is_decided_in_this_method": false, "net_moment_μB_per_formula_unit": 1.0, "magnetisation_T": 0.022, "site_moments_μB": {"Sc1": 0.53}, "list_of_orders": [{"order": "parallel spins", "energy_meV_per_magnetic_atom": 0}, {"order": "spins opposed in 1/3 of the Sc1–Sc1 pairs at 8.62 Å", "energy_meV_per_magnetic_atom": 0.1}, {"order": "spins opposed in 2/3 of the Sc1–Sc1 pairs at 8.62 Å", "energy_meV_per_magnetic_atom": 0.5}, {"order": "spins opposed in all of the Sc1–Sc1 pairs at 8.62 Å", "energy_meV_per_magnetic_atom": 0.5}]}, "structure": {"cell": {"a": 13.901, "c": 9.472}, "sites": [["Pd", "3a", 0, 0, 0], ["Sc", "3b", 0, 0, 0.5], ["Sc", "18f", 0.0468, 0.167, 0.8459], ["Br", "18f", 0.0215, 0.5862, 0.6605], ["Br", "18f", 0.0515, 0.1811, 0.3376]], "relaxed_in": "r²SCAN+rVV10", "starting_structure": "a guess, made by putting other elements into another crystal's structure, and relaxing or resizing it with learned potentials"}, "ground_state": {"method": "r²SCAN+rVV10", "program": "dft", "energy_above_hull_meV_per_atom": 12}, "notes_on_the_results": {"notes": ["By their coarse meshes of k-points, the list's energies can be several meV off.", "The magnetic order is undecided, since the lowest states are too close to rank with confidence. One of them has opposed spins and no net moment, and the values are for another. The spins lie 8.6 Å or more apart and hardly couple, so they would be paramagnetic at all but the lowest temperatures.", "This is the lowest state found from five collinear starts. The list's distances and energies, per magnetic atom, are from rougher runs with fewer k-points, on the structure relaxed from parallel spins. With the full k-points, and relaxed only where that promised a gain, the best other state lies 0.1 meV per magnetic atom higher. In the rougher runs, an opposed order at +0.5 meV per magnetic atom has a gap in r²SCAN+rVV10 that is 0.06 eV wider than parallel spins'. The list leaves out the state without moments, which lies at +200. The atoms that count as magnetic here are 1/7 of the Sc."]}}